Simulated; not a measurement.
{"reaction": "Ir(CH3)2F4 + Al(CH3)3 → Ir(CH3)3F3 + Al(CH3)2F", "what": "Exchange of ligands in the gas: F on Ir changes places with CH3 on the Al of Al(CH3)3.", "about": "One reaction of two uncharged molecules in the gas. The first is a precursor for atomic layer or chemical vapour deposition, a fragment of one or the product of its earlier exchanges, and the other a co-reactant, etchant, by-product or radical that it may meet. Such reactions run where doses overlap, and are only analogues of those on a surface. The reaction was listed by rule, so the same pair may react faster in another way, and its molecules may never have been made. Each is taken as a monomer, though some, such as BH3 and many of Al's, dimerise. Formulas show which atoms are joined, and no multiple bonds.", "method": {"program": "PySCF 2.15.1, in Gaussian basis sets with density fitting. Elements beyond Kr have scalar-relativistic core potentials, and lighter ones no relativity.", "search": "The learned potential OrbMol-v2 searched each molecule's shapes, conformers and spins. It sought the path from random guesses with the bonds half made, and by drawing the free molecules together, and followed each saddle down on both sides. Isomers of one complex are taken to interconvert freely.", "structures": "The lowest few forms of each molecule and the lowest path's saddles were relaxed in ωB97X-D3(BJ), in def2-TZVP with def2-SVP on C and H. So were that path's intermediates, and the reactants' complex and the deepest one where the potential binds them by over 34 kJ/mol, in one whole spin. That functional also gave the harmonic vibrations (by finite differences), the dipoles, the Mayer bond orders and the Hirshfeld charges, whose free atoms are spherical, spin-restricted Hartree–Fock ones.", "energies": "Single points on those structures in def2-TZVPD, with no counterpoise correction. ωB97M-V is the main method, and each molecule has the spin that is lowest in it. Open shells are unrestricted, and so is a singlet saddle, pair's complex or molecule with a partly filled d shell, where ωB97X-D3(BJ) finds that lower. Those states were tested for stability only in that functional, from which the others start. The d⁰ molecules of Cr, Ru and Os were tested too, unless a doubt says otherwise, but are taken as open shells only where all four functionals prefer that by 8 kJ/mol or more, since exact exchange favours it. Other singlet molecules are restricted and untested. r²SCAN has no exact exchange, and usually puts barriers too low. Spin–orbit coupling is left out, but for the levels of free O, OH and halogen atoms, which are from separate first-order PBE0 runs in our DFT code.", "CCSD(T)": "On restricted Hartree–Fock orbitals with a frozen core, in def2-TZVPP, plus MP2's change on going to def2-QZVPP. It isn't extrapolated to a complete basis. Transition metals' outer s and p shells, and the d shells of Ga to Br and In to I, are correlated in these valence bases with no counterpoise correction, which overbinds their saddles and complexes (by up to 26 kJ/mol, or 39%, in a few tests in MP2).", "thermal_terms": "Ideal gases at 1 bar, of rigid rotors with unscaled harmonic vibrations, each in one conformer. The entropy of modes under about 100 cm⁻¹ is damped by Grimme's formula. All the methods share these terms.", "rates": "Transition-state theory from the free reactants over each saddle, with Eckart's tunnelling. That is in series with their meeting, as hard spheres 5 Å across, and with the products' parting, by detailed balance with such a meeting (or for a single product, with its falling apart at kT/h). They're forward rates, in the limit of high pressure, with any complex in a steady state. An error of 10 kJ/mol changes one eightfold at 300 °C. The shared entropies' error can be tenfold too, and isn't in the spread."}, "known_errors": ["Against measurements on small molecules, ωB97M-V missed three of our five marks. Its reaction enthalpies are off by 7 kJ/mol on average (8%) in 27 cases with no transition metal, which passed, and by 20 (24%) in 14 with one, which missed. Its 16 rates of abstraction are off threefold on average, which passed. Its 12 other rates are off twentyfold, and their changes between like cases by 106%, which missed. The worst are its only two of transition metals: Ti(NMe2)4 with NH3 is ten million times too slow, for no known reason, and Fe(CO)4 with H2, which changes spin, 20,000 times too fast. Its 20 activation energies are off by 7 kJ/mol (42%), which missed. In that order CCSD(T), which lacks that Ti case, is off by 6%, 16%, elevenfold, eightfold and 21%. Four more cases have no calculated rate. Nearly all the rates are of silanes and germanes, and none is of Mo, W, Ru, Rh or Ir, nor of an exchange between centres, a silylation, an addition to an oxo or a transfer of O.", "In 47 random cases with a rate, most of them small, a separate search from other random starts gave one over ten times higher in 1 (2%), by 300,000 times, and over ten times lower in 2.", "DFT refines only the potential's lowest saddle for a stage, unless that fails. "], "molecules": {"Ir(CH3)2F4": {"spin": "doublet", "reacting_bonds": ["Ir–F 1.94 Å, order 0.72"], "charges_e": ["Ir +0.60"], "dipole_D": 1.01, "symmetry_number": 1}, "Al(CH3)3": {"spin": "singlet", "reacting_bonds": ["Al–C 1.96 Å, order 1.05"], "dipole_D": 0.01, "symmetry_number": 6}, "Ir(CH3)3F3": {"spin": "doublet", "reacting_bonds": ["Ir–C 2.02 Å, order 0.88"], "charges_e": ["Ir +0.53"], "dipole_D": 3.97, "symmetry_number": 1}, "Al(CH3)2F": {"spin": "singlet", "reacting_bonds": ["Al–F 1.67 Å, order 1.06"], "charges_e": ["Al +0.65"], "dipole_D": 1.97, "symmetry_number": 2}}, "reaction_enthalpy_at_298_K_kJ_mol": {"ωB97M-V": -175.3, "PW6B95-D3(BJ)": -169.6, "PBE0-D3(BJ)": -168.5, "r²SCAN-D4": -156.2, "CCSD(T)": -185.4, "range": "29.2 kJ/mol, 17% of their mean size", "signs": "agree"}, "of_which_zero_point_kJ_mol": 8.8, "reaction_entropy_at_298_K_J_mol_K": 1.7, "ωB97M-V_reaction_free_energy_at_1_bar_kJ_mol": {"100 °C": -176.2, "200 °C": -176.6, "300 °C": -177.0, "400 °C": -177.3}, "paths": [{"whole_spin": "doublet", "tries": 216, "path": "The lowest that one search found. A lower one may exist.", "another_search": "Those tries were in two searches, of which the other gave a path that DFT didn't confirm whole.", "stages": [{"saddle_between": "the reactants' complex and the products' complex, by descents in DFT", "imaginary_mode_cm-1": "165i", "enthalpy_over_the_free_reactants_at_298_K_kJ_mol": {"ωB97M-V": -68.1, "PW6B95-D3(BJ)": -64.3, "PBE0-D3(BJ)": -43.6, "r²SCAN-D4": -43.8, "range": "24.5 kJ/mol, 45% of their mean size", "signs": "agree"}, "of_which_zero_point_kJ_mol": 3.1, "entropy_at_298_K_J_mol_K": -183.6, "parting": ["Ir–F 2.15 Å, order 0.21", "Al–C 2.68 Å, order 0.20"], "forming": ["Ir–C 2.70 Å, order 0.30", "Al–F 1.73 Å, order 0.80"], "charge_on_the_first_reactants_atoms_e": -0.4, "spin_on_them": 0.24, "structure_Å": "Ir 0.00 0.00 0.00; C -1.10 1.39 1.00; H -0.51 2.31 1.02; H -1.99 1.48 0.37; H -1.30 1.00 2.00; C 2.04 0.08 -0.34; H 2.14 -0.03 -1.43; H 2.36 1.08 -0.02; H 2.53 -0.71 0.24; F 0.96 0.26 1.74; F -0.83 -1.51 1.29; F 0.27 1.47 -1.21; F -1.35 -0.42 -1.29; Al 0.16 -2.91 1.41; C -0.85 -4.53 1.10; H -1.14 -5.00 2.06; H -1.78 -4.35 0.53; H -0.26 -5.28 0.56; C 1.93 -2.76 2.17; H 2.70 -3.22 1.53; H 1.96 -3.30 3.14; H 2.19 -1.71 2.35; C 0.59 -2.36 -1.17; H 1.50 -2.85 -0.79; H -0.37 -2.89 -1.14; H 0.73 -1.70 -2.03"}], "lowest_complexes_found": [{"what": "the products' complex", "enthalpy_over_the_free_reactants_at_298_K_kJ_mol": {"ωB97M-V": -319.9, "PW6B95-D3(BJ)": -305.3, "PBE0-D3(BJ)": -295.0, "r²SCAN-D4": -293.8, "range": "26.1 kJ/mol, 9% of their mean size", "signs": "agree"}, "entropy_at_298_K_J_mol_K": -201.9, "parting": ["Ir–F 2.18 Å, order 0.21", "Al–C 4.36 Å, order 0.00"], "forming": ["Ir–C 2.07 Å, order 0.95", "Al–F 1.81 Å, order 0.62"], "other_bonds_between_the_two": ["F–Al 1.81 Å, order 0.63"], "charge_on_the_first_reactants_atoms_e": -0.14, "spin_on_them": 1.0}, {"what": "the reactants' complex", "enthalpy_over_the_free_reactants_at_298_K_kJ_mol": {"ωB97M-V": -121.7, "PW6B95-D3(BJ)": -114.6, "PBE0-D3(BJ)": -104.5, "r²SCAN-D4": -95.1, "range": "26.6 kJ/mol, 24% of their mean size", "signs": "agree"}, "entropy_at_298_K_J_mol_K": -161.7, "parting": ["Ir–F 2.18 Å, order 0.23", "Al–C 2.33 Å, order 0.52"], "forming": ["Ir–C 4.02 Å, order 0.00", "Al–F 1.74 Å, order 0.73"], "charge_on_the_first_reactants_atoms_e": -0.36, "spin_on_them": 0.01}]}], "rates": {"caution": "Some of these results are doubtful; see the notes after them.", "°C": [100, 200, 300, 400], "log10_rate_constant_cm3_per_molecule_and_s": {"ωB97M-V": [-9.5, -9.5, -9.7, -10.3], "PW6B95-D3(BJ)": [-9.5, -9.6, -10.0, -10.5], "PBE0-D3(BJ)": [-10.1, -11.0, -11.7, -12.1], "r²SCAN-D4": [-10.0, -11.0, -11.7, -12.1], "range": [0.6, 1.5, 2.0, 1.8]}, "ωB97M-V_log10_chance_per_collision": [0.0, 0.0, -0.3, -0.9], "ωB97M-V_limited_at_300_°C_by": "the reactants' meeting, so this is only a ceiling, and the need to line up can make the real rate far lower", "ωB97M-V_tunnelling_factor_at_the_highest_saddle": [1.0, 1.0, 1.0, 1.0], "notes_on_the_results": {"caution": ["The other search's path has no rate, and may lie lower, so the real rate may be far higher than the one given."]}}, "doubts": ["An open 5d shell has strong spin–orbit coupling, which is left out, and can move these energies by tens of kJ/mol.", "Some of these results are doubtful; see the notes after them."], "notes_on_the_results": {"doubts": ["On the potential the doublet saddle's descent towards the products stops in a strained form, about 47 kJ/mol over them. The way between the two wasn't sought, so the barrier may be higher.", "Its highest saddle lies below the free reactants in electronic energy, where transition-state theory overstates the rate. No barrier was sought on the way into the complex before it.", "At 100 °C and 1 bar a complex's free energy in ωB97M-V is 68 kJ/mol under both the free reactants' and the products'. So once collisions have cooled it the pair can be held there, and the products may come far more slowly than this rate, which counts only free reactants.", "The other search's path has no rate, and may lie lower, so the real rate may be far higher than the one given."]}, "run_times": ["search over shapes, conformers and spins, with the learned potential OrbMol-v2, 4 runs (10 to 16 atoms): 19 to 61 s each on 4 vCPUs (AMD EPYC).", "ωB97X-D3(BJ) relaxations and vibrations, and single points in four functionals, in PySCF, 2 runs (13 to 16 atoms): 2,145 to 2,582 s each on 8 vCPUs (AMD EPYC, Intel Xeon).", "ωB97X-D3(BJ) relaxations and vibrations, and single points in four functionals, in PySCF, 2 runs (10 to 13 atoms): 127 to 320 s each on 4 vCPUs (AMD EPYC).", "search for a reaction's path, with the learned potential OrbMol-v2, 2 runs (26 atoms): 1,238 to 1,414 s each on 16 vCPUs (AMD EPYC, Intel Xeon).", "ωB97X-D3(BJ) saddle search and vibrations, and single points in four functionals, in PySCF (26 atoms): 8,487 s on 16 vCPUs (AMD EPYC).", "ωB97X-D3(BJ) relaxation of a complex, its vibrations, and single points in four functionals, in PySCF, 4 runs (26 atoms): 5,131 to 10,012 s each on 16 vCPUs (AMD EPYC, Intel Xeon).", "ωB97X-D3(BJ) single points along a path, and a saddle search from its top, in PySCF (26 atoms): 21,398 s on 16 vCPUs (AMD EPYC).", "CCSD(T) in a triple-zeta basis, and MP2 in that and a quadruple-zeta one, in PySCF (13 atoms): 11,126 s on 32 vCPUs (Intel Xeon).", "CCSD(T) in a triple-zeta basis, and MP2 in that and a quadruple-zeta one, in PySCF, 2 runs (10 to 13 atoms): 176 to 398 s each on 8 vCPUs (AMD EPYC).", "CCSD(T) in PySCF, with no result as it passed its time limit: 24,004 s on 32 vCPUs (AMD EPYC).", "CCSD(T) in a triple-zeta basis, and MP2 in that and a quadruple-zeta one, in PySCF (16 atoms): 16,798 s on 60 vCPUs (Intel Xeon)."]}